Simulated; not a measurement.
{"property": "local vibrational modes of a defect", "host": "4H-SiC", "formula": "SiC", "defect": "an interstitial B", "symbol": "B_i", "charge": "+1", "space_group_of_the_host": "P6_3mc", "series": ["Local modes of an interstitial atom in 4H-SiC", "Local modes of B_i in 4H-SiC, by charge", "Local modes of B_i(+1) across hosts"], "method": "Every value is calculated by DFT, and not measured, in the plane-wave PAW program VASP 6.6.1, and is in the meta-GGA r²SCAN unless it's under another method's name. The cell has 96 sites, on the lattice of r²SCAN in our DFT code, with one mean-value k-point, a cutoff of 500 eV and the PAW files B_GW, C_GW_new and Si. Its charge has a uniform background, and its forces no correction for that. Each run began with a rough one in PBEsol, from neutral atoms, whose mismatch in charge can set off a BRMIX warning there. The form and spin that it starts from were the lowest at this charge in HSE06, in a search of many sites, shapes and spins in our DFT code, in which this charge is stable for some Fermi levels. That leaves out states whose carrier spreads into the host's bands. Such a search misses a lower form in about 4% of cases. r²SCAN relaxed that start, and moved the light atom (B#1) by ±0.02 Å along three axes. The other force constants began as the perfect supercell's in r²SCAN, with guessed springs for new bonds. Those that a local mode needs were then calculated, by further moves along it, until at least 95% of it lay along calculated moves. That analysis is by our own code. To compare methods, the screened hybrid HSE06 and the GGAs PBEsol and RPBE were each set to relax the defect in that cell, and to move it there along the highest of those modes, up to three (only the highest of a degenerate set), allowing for a small change in their shape. All keep that one lattice. Each method's own would change its values. There is no dispersion term, spin–orbit coupling, temperature or zero-point expansion of the lattice.", "lab_check": "For modes of heavier atoms, r²SCAN passed a check against 45 measured lines in semiconductors, with none in an oxide. It found no mode for one. Its harmonic values of the rest were 2.0% off on average and 9% at worst, and its changes between defects in one host were 8% off, with the right sign in 269 of the 270 that were over 3%. HSE06 was about 2% off, and PBEsol and RPBE 3 to 4% too low. Over both H and heavier atoms, 45 isotope shifts were 4.6% off. Most of the measured lines were read in abstracts, reviews and tables, and no mode in a gap of the host's bands was among them.", "known_error": "In 95 defects in oxides, nitrides and other crystals with wide gaps, a cell of about twice this size changed local modes by 0.5% on average and 2.6% at most, but for one that relaxed otherwise. A 2×2×2 k-mesh changed those of about 120 defects by 0.2% on average and 3% at most. Harder PAW files at 950 eV changed 115 defects' modes by 0.5% on average and 7% at most. Moving every atom changed three defects' by at most 0.2%. A mode near a band's edge can count as local in one cell and not in another, and one can be missed if it's weakly localised, above all in a gap, or if it lies mostly on a displaced neighbour. Under 1,000 cm⁻¹ HSE06's values, which come from its forces, are now and then rough. ", "definitions": "A local mode here lies outside the perfect crystal's phonon bands (over 1% above their top, or in a gap and 2.5% clear of them), and has at least 30% of its kinetic energy on the light atoms and their neighbours. The defect's other atoms may have modes of their own, which are given apart, and only where they were calculated and lie over 2% above the bands. The point group is that of the atoms within about 3 Å of the defect, to 0.05 Å. Modes that it makes degenerate are given as one, at their mean, since the cell's shape and its k-points can split them, and can lower the point group too. Wavenumbers are harmonic unless they're called anharmonic, and are for each element's commonest isotope. Whether a mode shows in infrared absorption or Raman scattering isn't calculated. A light atom's force constants and own wavenumbers are with every other atom held, along its three principal axes, and aren't lines of a spectrum. Its quartiles are those of the wavenumbers among which its kinetic energy along that axis is shared once all atoms move. Inside the host's bands these are rough, since they rest mostly on the perfect crystal's force constants, and are no sharp lines. A small v is a vacancy.", "structure_in_r²SCAN": {"shape": "One B lies between the sites, with 3 C at 1.74 Å and 6 Si at 2.21 to 2.27 Å.", "point_group": "C3v", "atoms_Å": {"B#1": "0.000 0.000 0.000", "C#2": "0.002 -1.687 0.427", "C#3": "1.462 0.841 0.428", "C#4": "-1.464 0.843 0.427", "Si#5": "-0.001 1.892 1.143", "Si#6": "-1.639 -0.944 1.144", "Si#7": "1.639 -0.945 1.145", "Si#8": "0.000 -1.697 -1.497", "Si#9": "1.472 0.848 -1.497", "Si#10": "-1.476 0.850 -1.498"}, "largest_force_left_eV/Å": 0.009}, "electrons_in_r²SCAN": {"net_spin_μB": 0, "least_gap_within_one_spin_at_the_k_point_eV": 1.62, "energies_of_other_net_spins_above_it_unrelaxed_eV": {"2 μB": 1.58}}, "top_of_the_host's_phonon_bands_in_r²SCAN": "956 cm⁻¹, from the force constants of a perfect cell of 160 sites. Those lack the long-range field of the longest longitudinal optical waves, which may lie higher, or in a gap. Without that field a gap among the optical bands can also close, and a mode in it then isn't listed.", "local_modes": [{"r²SCAN_wavenumber_cm⁻¹": 697, "degeneracy": 2, "split_in_this_cell_into_cm⁻¹": [698, 696], "lies": "in the gap between the host's phonon bands, from 627 to 740 cm⁻¹", "motion": "It's mostly a motion of other atoms, with under a tenth of its kinetic energy on B#1.", "shares_of_its_kinetic_energy": {"C#2": 0.24, "C#3": 0.22, "C#4": 0.22, "Si#8": 0.05, "Si#9": 0.04, "Si#10": 0.04}, "by_method_cm⁻¹": {"r²SCAN": 698, "HSE06": 708, "PBEsol": 696, "RPBE": 696, "r²SCAN with harder PAW files at 950 eV": 700}, "methods'_range_as_%_of_their_mean": 1.7}, {"r²SCAN_wavenumber_cm⁻¹": 661, "degeneracy": 1, "lies": "in the gap between the host's phonon bands, from 627 to 740 cm⁻¹", "motion": "It's mostly a motion of other atoms, with under a tenth of its kinetic energy on B#1.", "shares_of_its_kinetic_energy": {"C#3": 0.28, "C#2": 0.26, "C#4": 0.26, "Si#5": 0.03, "Si#7": 0.03, "Si#6": 0.03}, "moves_for_a_longest_of_1": {"B#1": "0.09 0.00 0.00", "C#2": "0.96 0.01 -0.04", "C#3": "-0.54 0.84 0.03", "C#4": "-0.52 -0.81 0.00", "Si#5": "0.22 -0.02 -0.01", "Si#6": "-0.11 0.16 0.02", "Si#7": "-0.10 -0.17 -0.01", "Si#8": "-0.07 0.00 0.01", "Si#9": "0.03 -0.07 0.00", "Si#10": "0.03 0.07 -0.01"}, "changes_of_bonds_with_those_moves": {"B#1–C#3": -0.12, "B#1–C#4": 0.12}, "by_method_cm⁻¹": {"r²SCAN": 661, "HSE06": 665, "PBEsol": 649, "RPBE": 655, "r²SCAN with harder PAW files at 950 eV": 661}, "methods'_range_as_%_of_their_mean": 2.4}], "light_atoms_in_r²SCAN": [{"atom": "B#1", "neighbours_Å": {"C#2": 1.74, "C#3": 1.74, "C#4": 1.743, "Si#5": 2.21, "Si#6": 2.211, "Si#7": 2.211, "Si#8": 2.263, "Si#9": 2.264, "Si#10": 2.268}, "principal_axes": [{"axis": "0.25 0.97 0.02", "force_constant_eV/Å²": 12.4, "own_wavenumber_cm⁻¹": 554, "quartiles_cm⁻¹": [420, 530, 580]}, {"axis": "-0.97 0.25 0.03", "force_constant_eV/Å²": 12.4, "own_wavenumber_cm⁻¹": 553, "quartiles_cm⁻¹": [430, 530, 580]}, {"axis": "-0.02 0.03 -1.00", "force_constant_eV/Å²": 11.2, "own_wavenumber_cm⁻¹": 527, "quartiles_cm⁻¹": [480, 520, 530]}]}], "bonds_by_method_Å": {"mean from B#1 to C#2, C#3 and C#4": {"r²SCAN": 1.741, "HSE06": 1.733, "PBEsol": 1.727, "RPBE": 1.738, "r²SCAN with harder PAW files at 950 eV": 1.738}}, "host_crystal": {"primitive_cell_Å": ["3.0779 0.0000 0.0000", "-1.5390 2.6655 0.0000", "0.0000 0.0000 10.0772"], "supercell_matrices": {"96 sites": [[4, 2, 0], [-2, 2, 0], [1, 2, 1]]}}, "run_times": ["r²SCAN relaxation, force constants and local modes, in VASP, in the small cell (97 atoms): 1,697 s on 16 vCPUs (AMD EPYC).", "HSE06 relaxation and displacements, in VASP, in the small cell (97 atoms): 716 s on 32 vCPUs (AMD EPYC).", "PBEsol relaxation and displacements, in VASP, in the small cell (97 atoms): 207 s on 16 vCPUs (Intel Xeon).", "RPBE relaxation and displacements, in VASP, in the small cell (97 atoms): 243 s on 16 vCPUs (Intel Xeon).", "r²SCAN relaxation and displacements, in VASP, in the small cell, with harder PAW files at 950 eV (97 atoms): 4,560 s on 16 vCPUs (AMD EPYC).", "r²SCAN single point at another spin, in VASP, in the small cell (97 atoms): 122 s on 16 vCPUs (AMD EPYC)."]}